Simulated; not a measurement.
{"property": "nucleation of a metal on a surface: a small cluster, flat against heaped", "metal": "Ir", "atoms": 2, "substrate": "bare wurtzite ZnO(10-10)", "series": ["Ir clusters on bare wurtzite ZnO(10-10), by the number of atoms", "Clusters of 2 atoms on bare wurtzite ZnO(10-10), by the metal", "Clusters of 2 Ir atoms, by the substrate"], "slab": "The slab was cut from the bulk crystal, with 4 bilayers, of which the lowest 2 are held. Its back is bare and relaxed. Its cell has 128 atoms.", "method": "Plane-wave PAW DFT, with a dipole correction, a 2×2 k-mesh shifted off Γ and 0.03 eV of Gaussian smearing, from which the energies are extrapolated to none. r²SCAN+rVV10 (cutoff 570 eV) chose the structures. PBEsol (510 eV) and rev-vdW-DF2 (510 eV) relaxed those again wherever they give a value, with no wider search. All are on r²SCAN+rVV10's lattice. HSE06+D3(BJ) (510 eV) gives single points on r²SCAN+rVV10's structures. In the DFT code each final energy had a search for lower electronic states with collinear spins, which doesn't try every magnetic order. There is no spin–orbit, zero-point or thermal term, and no vibrations were calculated. The free atom is in each method's lowest state, which needn't be the real atom's.", "search": "The learned potentials PET-MAD-S v1.6.0 and PET-OMat-S v1.0.0 (with D3) and a third one relaxed 350 random, grown and altered starts, and any that split or came within 4.3 Å of its periodic image was dropped. r²SCAN+rVV10 at 450 eV on a 1×1 k-mesh shifted off Γ began to relax 15 of their low structures, and went on with 8, of which 3 had the full settings. A potential also chose some of the relaxations' steps, but every structure here ends on DFT's own forces (at most 0.06 eV/Å, or 0.08 in the other relaxed methods).", "definitions": "A cluster is heaped if an atom sits on top of others, or stands over 1.2 Å above one and clearly further from the slab, so an upright one counts. Any other is called flat, and can be tilted, puckered or even three-dimensional. Either may be a saddle. One under which a bond of the slab has parted counts apart, as reacted. Reactions, alloying and defects weren't searched for. But for their difference, the energies are of the lower of flat and heaped, and a positive binding is a gain.", "known_errors": "This method missed our own marks against measurements. In r²SCAN+rVV10, dimers' binding on metals had a median error of 47% (0.09 eV; always guessing the measured median gives 34%), too strong in 6 of 14, with the right sign in 10 of 11 changes over 0.1 eV. Lone atoms' binding, nearly all on metals, had a median error of 26% (0.53 eV; always guessing the measured median gives 15%), too strong in 21 of 26, with the right sign in 48 of 62 changes over 0.1 eV. Whether the flat cluster of six is the lower gave the observed wetting in 50 of 59 pairs, and wrongly said 'wets' in 9 and 'does not wet' in 0, while guessing that metals alone are wetted gets 50. No nitride, silica or passivated face was among these. A search of twice the effort from another seed, on 25 random pairs of this sort, ended over 0.1 eV lower for 8 of 129 structures and as much higher for 1 (by at most 1.2 eV, or 11% of that one's binding against free atoms). It found 6 forms that the first hadn't, and missed 3. With a denser mesh (and a metal one layer thicker) or a wider sheet, the binding per atom of 12 clusters of four against free atoms moved by at most 0.09 eV (2%). Heaped less flat moved by at most 0.11 eV (10% of its mean size), but for one case whose new search missed the lowest heap, by 2.0 eV.", "doubts": ["Some of these results are doubtful; see the notes after them."], "energies_eV": {"heaped less flat, for the whole cluster (positive if flat is lower)": {"r²SCAN+rVV10": 1.19, "PBEsol": 0.85, "rev-vdW-DF2": 0.82, "HSE06+D3(BJ)": 1.14}, "binding per atom, against lone adatoms": {"r²SCAN+rVV10": 1.31, "PBEsol": 1.42, "rev-vdW-DF2": 1.3, "HSE06+D3(BJ)": 1.16}, "binding of the last atom, against a lone adatom": {"r²SCAN+rVV10": 2.62, "PBEsol": 2.83, "rev-vdW-DF2": 2.59, "HSE06+D3(BJ)": 2.32}, "energy per atom over the bulk metal": {"r²SCAN+rVV10": 3.51, "PBEsol": 3.89, "rev-vdW-DF2": 3.54}, "binding per atom, against free atoms": {"r²SCAN+rVV10": 4.07, "PBEsol": 4.49, "rev-vdW-DF2": 4.16, "HSE06+D3(BJ)": 3.66}}, "agreement_on_the_sign": {"heaped less flat, for the whole cluster (positive if flat is lower)": "all 4 methods agree", "binding per atom, against lone adatoms": "all 4 methods agree"}, "reacted_over_the_lowest_intact_in_r²SCAN+rVV10_eV": -1.19, "structures_in_r²SCAN+rVV10": {"surface_cell_ang": [[12.9, 0.0], [0.0, 10.39]], "flat": {"shape": "a line", "raised_atoms": 0, "distances_between_neighbours_ang": [2.32], "each_atom's_nearest_in_the_slab_ang": ["O 2.05", "O 2.05"], "heights_over_the_clean_slab's_highest_atom_but_H_ang": [1.58, 1.58], "largest_move_of_a_slab_atom_but_H_ang": 0.49, "bader_charge_e": 0.1, "atoms'_Hirshfeld_moments_muB": [1.8, 1.8], "moment_of_the_cell_muB": 4.0, "highest_filled_and_lowest_empty_level_on_the_mesh_from_the_vacuum_eV": [-5.14, -4.24], "binding_within_the_cluster_lifted_off_and_frozen_eV": 3.9, "binding_of_that_frozen_cluster_to_the_slab_eV": 4.25, "distance_to_its_periodic_image_ang": 10.4, "atoms_from_its_middle_ang": ["Ir 1.16 0.00 0.00", "Ir -1.16 0.00 0.00"], "nearest_slab_atoms_ang": ["O 1.65 -1.24 -1.56", "O -1.65 -1.24 -1.56", "Zn 1.53 2.02 -1.48", "Zn -1.53 2.02 -1.48", "Zn 0.00 -0.46 -2.55", "O 0.00 1.44 -2.67", "Zn -3.31 -0.53 -2.46", "Zn 3.31 -0.53 -2.46"]}, "heaped": {"shape": "a line", "raised_atoms": 1, "distances_between_neighbours_ang": [2.24], "each_atom's_nearest_in_the_slab_ang": ["Zn 3.81", "O 2.16, O 2.17"], "heights_over_the_clean_slab's_highest_atom_but_H_ang": [3.44, 1.44], "largest_move_of_a_slab_atom_but_H_ang": 0.37, "bader_charge_e": 0.07, "atoms'_Hirshfeld_moments_muB": [1.6, 0.4], "moment_of_the_cell_muB": 2.0, "highest_filled_and_lowest_empty_level_on_the_mesh_from_the_vacuum_eV": [-4.73, -4.23], "binding_within_the_cluster_lifted_off_and_frozen_eV": 4.07, "binding_of_that_frozen_cluster_to_the_slab_eV": 2.88, "distance_to_its_periodic_image_ang": 9.6, "atoms_from_its_middle_ang": ["Ir 0.01 -0.50 1.00", "Ir -0.01 0.50 -1.00"], "nearest_slab_atoms_ang": ["O 1.40 1.26 -2.45", "O -1.43 1.26 -2.45", "Zn 1.50 -0.79 -2.49", "Zn -1.53 -0.78 -2.49", "Zn -0.02 1.92 -3.60", "O -0.02 -1.45 -3.55"]}, "reacted": {"shape": "a line", "distances_between_neighbours_ang": [2.31], "each_atom's_nearest_in_the_slab_ang": ["O 1.72", "O 1.87"], "heights_over_the_clean_slab's_highest_atom_but_H_ang": [1.2, 1.08], "slab_bonds_parted": {"O–Zn": 4}, "largest_move_of_a_slab_atom_but_H_ang": 2.98, "bader_charge_e": 0.08, "atoms'_Hirshfeld_moments_muB": [0.0, 0.0], "moment_of_the_cell_muB": 0.0, "highest_filled_and_lowest_empty_level_on_the_mesh_from_the_vacuum_eV": [-6.16, -4.75], "distance_to_its_periodic_image_ang": 9.7, "atoms_from_its_middle_ang": ["Ir 1.06 0.46 0.06", "Ir -1.06 -0.46 -0.06"], "nearest_slab_atoms_ang": ["O 2.12 1.10 1.24", "O -2.87 -0.54 -0.53", "Zn -0.42 0.50 -2.20", "Zn 2.48 0.39 -2.02", "Zn 0.77 -1.91 -1.14", "Zn -2.30 -2.32 -1.35", "Zn 0.91 2.83 -1.16", "O -0.67 -2.91 -2.13", "O 2.57 2.36 -2.17", "O 4.06 -0.30 -1.23"]}}, "states_in_HSE06+D3(BJ)": {"flat": {"moment_of_the_cell_muB": 4.0, "highest_filled_and_lowest_empty_level_on_the_mesh_from_the_vacuum_eV": [-5.54, -3.7]}, "heaped": {"moment_of_the_cell_muB": 2.0, "highest_filled_and_lowest_empty_level_on_the_mesh_from_the_vacuum_eV": [-4.99, -3.74]}, "clean slab": {"band_edges_from_the_vacuum_on_a_2x2_mesh_through_Gamma_eV": [-6.7, -4.17]}, "D3's_part_of_heaped_less_flat_which_can_jump_with_coordination_eV": 0.17}, "lone_adatom": {"binding_against_the_free_atom_eV": {"r²SCAN+rVV10": 2.76, "PBEsol": 3.07, "rev-vdW-DF2": 2.87, "HSE06+D3(BJ)": 2.5}, "in_r²SCAN+rVV10": {"each_atom's_nearest_in_the_slab_ang": ["O 1.88"], "heights_over_the_clean_slab's_highest_atom_but_H_ang": [1.48], "largest_move_of_a_slab_atom_but_H_ang": 0.54, "bader_charge_e": 0.03, "atoms'_Hirshfeld_moments_muB": [0.9], "moment_of_the_cell_muB": 1.0, "highest_filled_and_lowest_empty_level_on_the_mesh_from_the_vacuum_eV": [-5.34, -4.05]}}, "free_atom's_unpaired_electrons": {"r²SCAN+rVV10": 3.0, "PBEsol": 3.0, "rev-vdW-DF2": 3.0, "HSE06+D3(BJ)": 3.0}, "bulk_metal_cohesive_energy_eV": {"r²SCAN+rVV10": 7.58, "PBEsol": 8.38, "rev-vdW-DF2": 7.71}, "clean_slab_in_r²SCAN+rVV10": {"band_edges_from_the_vacuum_on_a_2x2_mesh_through_Gamma_eV": [-5.91, -4.65]}, "notes_on_the_results": {"doubts": ["With 1 and 2 Ir a reacted structure lies lower in r²SCAN+rVV10, so the intact ones that the energies use are only metastable."]}, "run_times": ["relaxations with a learned potential, and not DFT, 5 runs (129 to 130 atoms): 1 to 10 s each on one shared H100.", "search for a cluster's structures on the learned potential PET-MAD-S v1.6.0, 2 runs (129 to 130 atoms): 368 to 1,267 s each on 8 vCPUs (AMD EPYC).", "search for a cluster's structures on the learned potential PET-OMat-S v1.0.0, 2 runs (129 to 130 atoms): 273 to 793 s each on 8 vCPUs (AMD EPYC).", "r²SCAN+rVV10 points of a first look at a cluster, in the DFT code, 11 runs (129 to 130 atoms): 183 to 1,168 s each on 8 vCPUs (AMD EPYC, Intel Xeon).", "r²SCAN+rVV10 points of a first look at a cluster (first steps chosen on PET-MAD-S v1.6.0, corrected to them), in the DFT code, 7 runs (129 to 130 atoms): 227 to 820 s each on 8 vCPUs (AMD EPYC, Intel Xeon).", "r²SCAN+rVV10 points of a first look at a cluster (first steps chosen on PET-OMat-S v1.0.0, corrected to them), in the DFT code, 9 runs (129 to 130 atoms): 211 to 1,278 s each on 8 vCPUs (AMD EPYC, Intel Xeon).", "r²SCAN+rVV10 points that relax a cluster (first steps chosen on PET-MAD-S v1.6.0, corrected to them), in the DFT code, 4 runs (129 to 130 atoms): 93 to 386 s each on 8 vCPUs (AMD EPYC, Intel Xeon).", "r²SCAN+rVV10 points that relax a cluster, in the DFT code (130 atoms): 190 s on 8 vCPUs (AMD EPYC).", "r²SCAN+rVV10 points that relax a cluster (first steps chosen on PET-OMat-S v1.0.0, corrected to them), in the DFT code, 6 runs (129 to 130 atoms): 70 to 1,867 s each on 8 vCPUs (AMD EPYC, Intel Xeon).", "r²SCAN+rVV10 points that relax a cluster, with the search for lower states (first steps chosen on PET-MAD-S v1.6.0, corrected to them), in the DFT code, 3 runs (129 to 130 atoms): 714 to 2,828 s each on 16 vCPUs (AMD EPYC, Intel Xeon).", "r²SCAN+rVV10 points that relax a cluster, with the search for lower states (first steps chosen on PET-OMat-S v1.0.0, corrected to them), in the DFT code, 2 runs (129 to 130 atoms): 382 to 400 s each on 16 vCPUs (AMD EPYC).", "PBEsol points that relax a cluster, with the search for lower states (first steps chosen on PET-MAD-S v1.6.0, corrected to them), in the DFT code, 2 runs (130 atoms): 458 to 5,271 s each on 16 vCPUs (AMD EPYC, Intel Xeon).", "rev-vdW-DF2 points that relax a cluster, with the search for lower states (first steps chosen on PET-MAD-S v1.6.0, corrected to them), in the DFT code, 2 runs (130 atoms): 797 to 1,442 s each on 16 vCPUs (AMD EPYC).", "HSE06+D3(BJ) single point of a cluster on its slab, with the search for lower states, in the DFT code (130 atoms): 4,059 s on 32 vCPUs (AMD EPYC).", "r²SCAN+rVV10 single points of a cluster lifted off its slab, with the search for lower states, in the DFT code, 2 runs (2 atoms): 106 to 800 s each on 8 vCPUs (AMD EPYC, Intel Xeon).", "HSE06+D3(BJ) single point, with no result as it ran out of memory: 12,280 s on 32 vCPUs (Intel Xeon).", "HSE06+D3(BJ) single point of a cluster on its slab, with the search for lower states, in the DFT code (130 atoms): 9,102 s on 60 vCPUs (Intel Xeon).", "r²SCAN+rVV10 relaxation of a clean slab (128 atoms): 218 s on 16 vCPUs (AMD EPYC).", "test of whether clusters break a slab's bonds, on the learned potential PET-MAD-S v1.6.0 (132 atoms): 383 s on 4 vCPUs (AMD EPYC).", "test of whether clusters break a slab's bonds, on the learned potential PET-OMat-S v1.0.0 (132 atoms): 184 s on 4 vCPUs (AMD EPYC).", "drawing of a cluster's random starts, 14 runs (129 to 134 atoms): 2 to 3 s each on 4 vCPUs (AMD EPYC).", "PBEsol relaxation of a clean slab, 2 runs (128 atoms): 20 to 244 s each on 16 vCPUs (AMD EPYC).", "PBEsol points that relax a cluster, with the search for lower states (first steps chosen on PET-OMat-S v1.0.0, corrected to them), in the DFT code (129 atoms): 231 s on 16 vCPUs (AMD EPYC).", "rev-vdW-DF2 relaxation of a clean slab, 2 runs (128 atoms): 34 to 273 s each on 16 vCPUs (AMD EPYC).", "rev-vdW-DF2 points that relax a cluster, with the search for lower states (first steps chosen on PET-OMat-S v1.0.0, corrected to them), in the DFT code (129 atoms): 321 s on 16 vCPUs (Intel Xeon).", "HSE06+D3(BJ) single point of a cluster on its slab, with the search for lower states, in the DFT code (129 atoms): 102 s on one H200.", "r²SCAN+rVV10 single point of a clean slab, with the search for lower states, in the DFT code (128 atoms): 152 s on 16 vCPUs (AMD EPYC).", "r²SCAN+rVV10 states of a free atom in the DFT code (1 atoms): 242 s on 8 vCPUs (AMD EPYC).", "r²SCAN+rVV10 relaxation of a bulk metal in the DFT code (1 atoms): 12 s on 8 vCPUs (AMD EPYC).", "r²SCAN+rVV10 single point of a clean slab, for its band edges, in the DFT code (128 atoms): 11 s on one H200.", "PBEsol single point of a clean slab, with the search for lower states, in the DFT code (128 atoms): 90 s on 16 vCPUs (AMD EPYC).", "PBEsol states of a free atom in the DFT code (1 atoms): 33 s on 8 vCPUs (AMD EPYC).", "PBEsol relaxation of a bulk metal in the DFT code (1 atoms): 8 s on 8 vCPUs (AMD EPYC).", "rev-vdW-DF2 single point of a clean slab, with the search for lower states, in the DFT code (128 atoms): 140 s on 16 vCPUs (AMD EPYC).", "rev-vdW-DF2 states of a free atom in the DFT code (1 atoms): 81 s on 8 vCPUs (AMD EPYC).", "rev-vdW-DF2 relaxation of a bulk metal in the DFT code (1 atoms): 10 s on 8 vCPUs (AMD EPYC).", "HSE06+D3(BJ) single point of a clean slab, with the search for lower states, in the DFT code (128 atoms): 55 s on one H200.", "HSE06+D3(BJ) states of a free atom in the DFT code (1 atoms): 86 s on 8 vCPUs (AMD EPYC).", "HSE06+D3(BJ) single point of a clean slab, for its band edges, in the DFT code (128 atoms): 12 s on one H200."]}